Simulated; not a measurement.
{"formula": "La2NiIn10", "space_group": "I4/mmm", "property": "plasma frequency and Fermi velocity", "method": {"name": "r²SCAN", "program": "The DFT code and BoltzTraP2 26.3.1", "known_error": "In our tests on 28 metals, its plasma frequencies missed the measured ones by 13% in the median and were mostly too high, most of all in the magnets Fe and FeSn, at 1.7 and 2.6 times the measured."}, "notes": ["BoltzTraP2 interpolated the bands from 2990 irreducible k-points. The sums over the Fermi surface are at 300 K, without spin–orbit coupling. The plasma frequency is Drude's, unscreened. All electrons are taken to have one mean free path λ, which isn't calculated. Correlations that make electrons heavier are left out."], "structure": {"cell": {"a": 4.739, "c": 30.059}, "sites": [["La", "4e", 0, 0, 0.1357], ["Ni", "2a", 0, 0, 0], ["In", "4d", 0, 0.5, 0.25], ["In", "4e", 0, 0, 0.3056], ["In", "4e", 0, 0, 0.3956], ["In", "8g", 0, 0.5, 0.0471]], "relaxed_in": "r²SCAN", "starting_structure": "a guess, made by putting other elements into another crystal's structure, and relaxing or resizing it with learned potentials"}, "values": {"plasma_frequency_eV": 3.51, "rms_fermi_velocity_1e5_m_per_s": 6.97, "resistivity_times_mean_free_path_1e-16_ohm_m2": 31.5, "lowest_plasma_frequency_eV": 1.65, "highest_plasma_frequency_eV": 4.13, "resistivity_times_mean_free_path_along_best_axis_1e-16_ohm_m2": 23.4, "resistivity_times_mean_free_path_along_worst_axis_1e-16_ohm_m2": 102}, "ground_state": {"method": "r²SCAN", "program": "dft", "energy_above_hull_meV_per_atom": 70, "magnetic_order": "none"}, "notes_on_the_results": {"notes": ["The plasma frequency is 4.13 eV in the ab plane and 1.65 along c, with a root mean square of 3.51. On their own k-mesh, these sums have 0.25 states per eV and atom at the Fermi level.", "The resistivity times λ is 23.4 × 10⁻¹⁶ Ω m² in the ab plane and 102 along c, with a harmonic mean of 31.5."]}, "run_times": {"this_property": ["r²SCAN single point with band energies (13 atoms, 144 k-points, bands at 30 k-points): 28 s on 4 vCPUs (Intel Xeon).", "r²SCAN single point with band energies, 11 runs (13 atoms, 144 k-points): from 11 s (bands at 157 k-points) to 2.7 min (bands at 1,495 k-points) on 16 vCPUs, summing to 11 min.", "BoltzTraP2, band interpolation and Boltzmann transport, 6 runs (13 atoms, 6 bands): from 3 s (30 irreducible k-points) to 94 s (2,990 irreducible k-points) on 4 vCPUs (Intel Xeon), summing to 2.1 min.", "Together these used 3.2 vCPU-hours."]}}